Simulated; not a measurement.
{"material": "Fm-3m LaS(100) on Pnma CuSbS₂(001)", "family": "metals on semiconductors and insulators", "design": {"substrate": "CuSbS2", "film": "LaS", "fit": 1}, "method": "One abrupt interface between two stoichiometric slabs in vacuum, at 0 K, with the film strained to the substrate. Indices are on the axes of each space group's standard setting. Each crystal was relaxed beforehand in r²SCAN+rVV10 in VASP. The learned potential PET-MAD ranked its faces and endings, and with D3 chose the arrangement, and but for magnetic metals and some other magnets set the film's thinning and inner displacements and each slab's far face, which DFT holds as they are. r²SCAN+rVV10 in our DFT code (PAW, 480 eV, dipole correction) relaxed up to 6 Å on each side of the interface, and the same atoms of each slab alone, for up to three pairs of endings. The values are those of the pair with the highest work of separation less the cost of its two cuts, which is the potential's less what the bare slabs gain in DFT. Band edges are those of the unstrained bulk crystals in HSE06, plus any spin–orbit shift from r²SCAN in VASP, lined up by the atoms' potentials in each slab's middle, and followed to the interface along any field there.", "check_against_measurements": {"summary": "The barriers were compared with published measurements on 249 pairs, whatever face was measured and with a pair's two barriers related by its measured gap, and were 0.45 eV off for electrons and 0.53 for holes (root mean square), with the largest misses on wide gaps. Their differences between two substrates under one metal beat predicting none, though for electrons only narrowly without the gaps of over 5 eV, but those between two metals on one substrate didn't: they were 0.44 eV off against 0.38, though 70% of those measured at 0.2 eV or more had the right sign. The works were compared with those of 62 pairs, mostly from liquid drops on ceramics or glass and then raised by 28% (the median by which the solid metals' calculated surface energies exceed their liquids' measured surface tensions), and were 0.76 J/m² too high on average, most of all on nitrides, SiC and diamond, and their differences were worse than predicting none (1.04 against 0.54 J/m²). The dipole is unchecked. Where two metals' barriers were calculated to differ by 0.65 eV or more, the measured difference was typically a third of that, so a ranking of metals is the calculation's, and may not hold in real contacts. The 25 electron barriers that were calculated at 0.6 eV or less, with 1.5 eV or more for holes, were 0.5 eV too low on average. About a fifth of the library was added after this comparison: most of its magnets, ordered alloys and semimetals, every crystal of over 24 atoms, and those with Pr, Nd or a noble gas. Eleven electron barriers with those metals, seven of them Cr's, were then 0.77 eV off, or 0.43 without Cr on BN, which was 2.2 eV too low. Three more were stopped unfinished.", "properties": {"electron barrier": {"bar": "missed, with an error in a change of substrate of 0.63 eV, against a bar of 0.40 and 1.31 for predicting no change", "least_change_taken_as_resolved": "0.65 eV"}, "hole barrier": {"bar": "missed, with an error in a change of substrate of 0.80 eV, against a bar of 0.40 and 1.71 for predicting no change", "least_change_taken_as_resolved": "0.8 eV"}}, "failed": {"a barrier's change between two metals on one substrate": "an error of 0.44 eV, against a bar of 0.40 and 0.38 for predicting no change", "work of separation": "an error in a change of 1.04 J/m², against a bar of 0.45 and 0.54 for predicting no change"}}, "warnings": ["Nothing tests how far the two crystals would react in time, or whether this interface could be grown. Other faces, endings or oxygen contents can give very different values."], "caution": "Some of these results are doubtful; see the notes after them.", "substrate": {"formula": "CuSbS2", "space_group": "Pnma", "lattice_lengths_A": [6.042, 3.769, 14.415], "face": "(001)", "cells_in_the_ending": 1, "outer_planes_before_relaxing": "CuS, S at 1.2 Å, Sb at 1.7 Å", "on_the_relaxed_bare_face": "each element's outermost atom lies at a depth of 0.0 Å for S, 0.6 Å for Cu and 1.6 Å for Sb", "hse06_gap_eV": 1.64, "r2scan_rvv10_gap_without_spin_orbit_coupling_eV": 1.0, "spin_orbit_coupling_included": true, "bare_ionisation_energy_eV": 5.86, "bare_electron_affinity_eV": 4.22}, "film": {"formula": "LaS", "space_group": "Fm-3m", "lattice_lengths_A": [5.866, 5.866, 5.866], "face": "(100)", "cells_in_the_ending": 1, "outer_planes_before_relaxing": "LaS, LaS at 2.9 Å", "on_the_relaxed_bare_face": "each element's outermost atom lies at a depth of 0.0 Å for S and 0.3 Å for La", "note": "The lattice lengths are the unstrained crystal's, and the bare levels the strained film's.", "bare_work_function_eV": 2.04}, "fit": "4 cells of LaS(100) on 3 of CuSbS₂(001), with [001] along [100], in 68.3 Å² and 128 atoms; the film is strained by +3.0% and −3.6% in the plane and +0.3% along its normal", "values": {"electron_barrier_eV": 0.94, "hole_barrier_eV": 0.7, "work_of_separation_J_per_m2": 1.71, "shortest_distance_across_A": 2.78, "interface_dipole_eV": -3.12}, "standard_errors": {}, "definitions": {"electron_barrier_eV": "The substrate's conduction edge less the Fermi level.", "hole_barrier_eV": "The Fermi level less the substrate's valence edge.", "work_of_separation_J_per_m2": "The energy to part the interface into two relaxed slabs, with the film still strained.", "shortest_distance_across_A": "The shortest distance between an atom of the substrate and one of the film.", "interface_dipole_eV": "How far joining raises the film's levels against the substrate's, from where a common vacuum level puts them."}, "search": ["the learned potential PET-MAD, with D3's dispersion, relaxed 32 placings of 2 pairs of endings, and has a work of separation of 1.69 J/m² for this one", "CuSbS₂ ends, before relaxing and in one cell of its face, in CuS, S at 1.2 Å, Sb at 1.7 Å", "LaS ends, before relaxing and in one cell of its face, in LaS, LaS at 2.9 Å"], "other_endings": ["in the same DFT with CuSbS₂ ending in Sb, S at 0.5 Å, CuS at 1.6 Å, which ranks 0.55 J/m² behind: electron barrier 0.37 eV, hole barrier 1.27 eV, dipole −1.80 eV and work of separation 1.15 J/m², with a bare ionisation energy of 5.10 eV for CuSbS₂ and La–S nearest across (its joined cell's furthest atom, of La, moved 1.33 Å; less sure, for a rearranged joined cell)"], "bonding": "shortest distance across 2.78 Å (La–S, the film's atom first); contacts within 1.17 times their covalent radii and 0.7 Å of both atoms' shortest: La–S 14.6 per nm² at 2.78–3.05 Å, La–Cu 2.9 per nm² at 3.10–3.44 Å", "structure": {"cell_A": [[0.0, 6.042, 0.0], [-11.306, 0.0, 0.0], [0.0, 0.0, 51.84]], "symbols": "S Cu S Sb Sb S Cu S S Cu S Sb Sb S Cu S S Cu S Sb Sb S Cu S S Cu S Sb Sb S Cu S S Cu S Sb Sb S Cu S S Cu S Sb Sb S Cu S S Cu S Sb Sb S Cu S S Cu S Sb Sb S Cu S S Cu S Sb Sb S Cu S S Cu S Sb Sb S Cu S S Cu S Sb Sb S Cu S S Cu S Sb Sb S Cu S La S La S La S La S La S La S La S La S La S La S La S La S La S La S La S La S", "substrate_atoms": 96, "positions_from_the_learned_potential_A": [[-6.6, 2.34, 6.57], [-6.59, 4.45, 7.23], [-4.71, 5.47, 7.66], [-4.71, 1.81, 8.21], [-6.6, 4.44, 10.19], [-6.6, 0.79, 10.65], [-4.71, 1.51, 11.72], [-4.71, 3.78, 11.8], [-4.71, 0.76, 13.87], [-4.71, 4.53, 13.96], [-6.6, 3.77, 15.04], [-6.6, 1.37, 15.52], [-4.71, 4.67, 17.36], [-4.71, 2.27, 17.84], [-6.6, 1.52, 18.92], [-6.6, 5.28, 19.01], [-6.6, 2.26, 21.08], [-6.6, 4.54, 21.16], [-4.71, 5.29, 22.25], [-4.71, 1.65, 22.73], [-6.6, 4.39, 24.56], [-6.6, 0.75, 25.05], [-4.71, 1.51, 26.13], [-4.71, 3.78, 26.22], [-4.71, 0.76, 28.28], [-4.71, 4.53, 28.37], [-6.59, 3.79, 29.45], [-6.58, 1.36, 29.72], [-4.72, 4.81, 31.8], [-5.02, 2.62, 32.99], [-6.89, 1.56, 32.42], [-7.06, 5.62, 33.47], [-2.83, 2.34, 6.57], [-2.82, 4.45, 7.23], [-0.94, 5.47, 7.66], [-0.94, 1.81, 8.21], [-2.83, 4.44, 10.19], [-2.83, 0.79, 10.65], [-0.94, 1.51, 11.72], [-0.94, 3.78, 11.8], [-0.94, 0.76, 13.87], [-0.94, 4.53, 13.96], [-2.83, 3.77, 15.04], [-2.83, 1.37, 15.52], [-0.94, 4.67, 17.36], [-0.94, 2.27, 17.84], [-2.83, 1.52, 18.92], [-2.83, 5.28, 19.01], [-2.83, 2.26, 21.08], [-2.83, 4.54, 21.16], [-0.94, 5.29, 22.25], [-0.94, 1.65, 22.73], [-2.83, 4.39, 24.56], [-2.83, 0.75, 25.05], [-0.94, 1.51, 26.13], [-0.94, 3.78, 26.22], [-0.94, 0.76, 28.28], [-0.94, 4.53, 28.37], [-2.83, 3.59, 29.02], [-2.32, 1.4, 30.45], [-1.97, 4.55, 31.15], [-1.22, 2.62, 33.9], [-3.04, 1.67, 33.15], [-3.61, 5.66, 33.87], [-10.37, 2.34, 6.57], [-10.36, 4.45, 7.23], [-8.48, 5.47, 7.66], [-8.48, 1.81, 8.21], [-10.37, 4.44, 10.19], [-10.36, 0.79, 10.65], [-8.48, 1.51, 11.72], [-8.48, 3.78, 11.8], [-8.48, 0.76, 13.87], [-8.48, 4.53, 13.96], [-10.36, 3.77, 15.04], [-10.36, 1.37, 15.52], [-8.48, 4.67, 17.36], [-8.48, 2.27, 17.84], [-10.36, 1.52, 18.92], [-10.36, 5.28, 19.01], [-10.36, 2.26, 21.08], [-10.36, 4.54, 21.16], [-8.48, 5.29, 22.25], [-8.48, 1.65, 22.73], [-10.36, 4.39, 24.56], [-10.36, 0.75, 25.05], [-8.48, 1.51, 26.13], [-8.48, 3.78, 26.22], [-8.48, 0.76, 28.28], [-8.48, 4.53, 28.37], [-10.35, 3.84, 29.47], [-10.67, 1.46, 30.07], [-8.94, 4.96, 31.61], [-8.78, 2.73, 32.74], [-10.72, 1.7, 32.96], [-10.59, 5.55, 33.46], [-0.05, 4.06, 45.01], [-0.05, 1.04, 45.27], [-0.04, 1.04, 42.21], [-0.05, 4.06, 42.21], [-0.04, 4.07, 39.33], [-0.04, 1.05, 39.16], [-0.08, 1.01, 35.89], [-11.26, 4.12, 36.54], [-5.7, 4.06, 45.01], [-5.7, 1.04, 45.27], [-5.7, 1.04, 42.21], [-5.7, 4.06, 42.21], [-5.71, 4.05, 39.24], [-5.71, 1.02, 39.18], [-5.65, 0.99, 35.47], [-5.76, 3.99, 36.37], [-2.87, 1.04, 45.01], [-2.87, 4.06, 45.27], [-2.87, 4.06, 42.21], [-2.87, 1.04, 42.21], [-2.88, 1.02, 39.35], [-2.87, 4.04, 39.15], [-2.82, 3.91, 35.87], [-2.91, 0.99, 36.58], [-8.53, 1.04, 45.01], [-8.53, 4.06, 45.27], [-8.52, 4.06, 42.21], [-8.53, 1.04, 42.21], [-8.52, 1.07, 39.23], [-8.52, 4.09, 39.22], [-8.59, 4.17, 35.31], [-8.52, 1.15, 36.33]], "relaxed_positions_A": [[-6.6, 2.34, 6.57], [-6.59, 4.45, 7.23], [-4.71, 5.47, 7.66], [-4.71, 1.81, 8.21], [-6.6, 4.44, 10.19], [-6.6, 0.79, 10.65], [-4.71, 1.51, 11.72], [-4.71, 3.78, 11.8], [-4.71, 0.76, 13.87], [-4.71, 4.53, 13.96], [-6.6, 3.77, 15.04], [-6.6, 1.37, 15.52], [-4.71, 4.67, 17.36], [-4.71, 2.27, 17.84], [-6.6, 1.52, 18.92], [-6.6, 5.28, 19.01], [-6.6, 2.26, 21.08], [-6.6, 4.54, 21.16], [-4.71, 5.29, 22.25], [-4.71, 1.65, 22.73], [-6.6, 4.39, 24.56], [-6.6, 0.75, 25.05], [-4.71, 1.51, 26.13], [-4.71, 3.78, 26.22], [-4.71, 0.76, 28.28], [-4.71, 4.53, 28.37], [-6.6, 3.81, 29.47], [-6.58, 1.38, 29.72], [-4.76, 4.81, 31.86], [-5.12, 2.65, 33.08], [-6.93, 1.54, 32.36], [-7.07, 5.63, 33.5], [-2.83, 2.34, 6.57], [-2.82, 4.45, 7.23], [-0.94, 5.47, 7.66], [-0.94, 1.81, 8.21], [-2.83, 4.44, 10.19], [-2.83, 0.79, 10.65], [-0.94, 1.51, 11.72], [-0.94, 3.78, 11.8], [-0.94, 0.76, 13.87], [-0.94, 4.53, 13.96], [-2.83, 3.77, 15.04], [-2.83, 1.37, 15.52], [-0.94, 4.67, 17.36], [-0.94, 2.27, 17.84], [-2.83, 1.52, 18.92], [-2.83, 5.28, 19.01], [-2.83, 2.26, 21.08], [-2.83, 4.54, 21.16], [-0.94, 5.29, 22.25], [-0.94, 1.65, 22.73], [-2.83, 4.39, 24.56], [-2.83, 0.75, 25.05], [-0.94, 1.51, 26.13], [-0.94, 3.78, 26.22], [-0.94, 0.76, 28.28], [-0.94, 4.53, 28.37], [-2.82, 3.59, 29.05], [-2.33, 1.33, 30.51], [-1.99, 4.51, 31.19], [-1.28, 2.63, 33.92], [-3.12, 1.72, 33.16], [-3.62, 5.68, 33.88], [-10.37, 2.34, 6.57], [-10.36, 4.45, 7.23], [-8.48, 5.47, 7.66], [-8.48, 1.81, 8.21], [-10.37, 4.44, 10.19], [-10.36, 0.79, 10.65], [-8.48, 1.51, 11.72], [-8.48, 3.78, 11.8], [-8.48, 0.76, 13.87], [-8.48, 4.53, 13.96], [-10.36, 3.77, 15.04], [-10.36, 1.37, 15.52], [-8.48, 4.67, 17.36], [-8.48, 2.27, 17.84], [-10.36, 1.52, 18.92], [-10.36, 5.28, 19.01], [-10.36, 2.26, 21.08], [-10.36, 4.54, 21.16], [-8.48, 5.29, 22.25], [-8.48, 1.65, 22.73], [-10.36, 4.39, 24.56], [-10.36, 0.75, 25.05], [-8.48, 1.51, 26.13], [-8.48, 3.78, 26.22], [-8.48, 0.76, 28.28], [-8.48, 4.53, 28.37], [-10.36, 3.83, 29.49], [-10.68, 1.46, 30.09], [-8.97, 4.94, 31.65], [-8.82, 2.72, 32.77], [-10.79, 1.71, 32.93], [-10.61, 5.56, 33.5], [-0.05, 4.06, 45.02], [-0.05, 1.04, 45.28], [-0.05, 1.04, 42.22], [-0.05, 4.06, 42.21], [-0.04, 4.07, 39.34], [-0.05, 1.05, 39.15], [-0.09, 1.02, 35.89], [-11.27, 4.11, 36.55], [-5.71, 4.06, 45.02], [-5.71, 1.04, 45.28], [-5.7, 1.04, 42.22], [-5.71, 4.06, 42.21], [-5.72, 4.05, 39.26], [-5.71, 1.02, 39.19], [-5.66, 0.99, 35.51], [-5.78, 4.0, 36.42], [-2.88, 1.04, 45.02], [-2.88, 4.06, 45.28], [-2.88, 4.06, 42.22], [-2.88, 1.04, 42.21], [-2.88, 1.02, 39.37], [-2.88, 4.04, 39.15], [-2.83, 3.92, 35.88], [-2.91, 0.99, 36.6], [-8.53, 1.04, 45.02], [-8.53, 4.06, 45.28], [-8.53, 4.06, 42.22], [-8.53, 1.04, 42.21], [-8.53, 1.06, 39.24], [-8.53, 4.09, 39.23], [-8.59, 4.18, 35.33], [-8.52, 1.15, 36.35]], "largest_force_eV_per_A": 0.054}, "notes_on_the_results": {"known_limit": "Against measurements of liquid metals on crystals with a gap, this method's works of separation did worse than predicting no change. They are those of ideal, clean faces, and can be many times the measured ones, above all on diamond, SiC and nitrides. ", "warnings": ["The joined cell has rearranged, moving an atom of S in CuSbS₂ by 1.7 Å, and another search could end elsewhere."]}, "run_times": ["structure search with the learned potential PET-MAD and D3 (128 atoms): 358 s on 16 vCPUs (AMD EPYC).", "r²SCAN+rVV10 potentials and edges of a bulk crystal in our DFT code (16 atoms): 7 s on 16 vCPUs (AMD EPYC).", "HSE06 band edges of a bulk crystal in our DFT code (16 atoms): 11 s on 16 vCPUs (AMD EPYC).", "r²SCAN+rVV10 relaxation of a slab in our DFT code, 5 runs (32 to 128 atoms): 42 to 831 s each on 16 vCPUs (Intel Xeon).", "r²SCAN+rVV10 single point of a slab in our DFT code, 5 runs (32 to 128 atoms): 63 to 747 s each on 16 vCPUs (Intel Xeon)."]}